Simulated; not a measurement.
{"series": "Wet etching by HF₂⁻, with 4 further water molecules: Si(OH)₃ bound to a bridging C", "what_changes": "the group that leaves", "about": "These values are gathered from the members' own records, and the series may have further members that aren't given here. A pair of members is compared in the methods that have both. The methods disagree on it if two put it in opposite orders, each by more than any stated margin, and it's otherwise too close to tell if one is within that margin. Signs are counted likewise. A percentage is null where the mean size is within the margin. Agreement between methods doesn't show that they're right.", "quantities": [{"quantity": "the free-energy barrier at 25 °C, in kJ/mol, as the largest rise from the separate reactants, their complex or an intermediate", "methods_and_checks": ["Each cluster is a free molecule, whose name gives the bond that breaks after a dash, or as atoms 1 and 2 of its SMILES, and one step's rate isn't a film's etch rate. The functionals' values are def2-TZVPD single points by PySCF 2.15.1, in SMD water unless another continuum is named, on B3LYP-D4's structures, which a learned potential proposed, and with B3LYP-D4's vibrations. Any CCSD(T) is Psi4 1.11's DLPNO, with MP2's correction to the basis limit and ωB97M-V's solvation. The separate reactants are the cluster alone, and the etchant with its waters, each at 1 mol/L but for water, which is pure. Every method's barrier is along the path whose top is the lowest found by ωB97M-V, though it may start from a minimum beside that path, and every method's highest free energy is on that same path, which needn't be the lowest by the other methods. These calculations missed their check against measurements. ωB97M-V's barriers are 13 kJ/mol (17%) off on average for molecules in water, and order 49 of 53 clearly different pairs rightly, but its differences are about as far off as the measured ones are large. Against films' etch rates it's 27 kJ/mol (30%) off for Si, Ge and their compounds, and 44 (54%) too low for metals' oxides. It orders only 24 of 35 clear pairs of films rightly, and wrongly makes nitride faster than silica in dilute HF, and Ge slower than Si in H₂O₂."], "members": [{"member": "Si(OH)₃–CH₃", "note": "Associative.", "ωB97M-V": 161.1, "PBE0-D3(BJ)": 160.8, "r²SCAN-D4": 142.8, "LC-ωPBE-D3(BJ)": 172.5, "CCSD(T)": 171.0, "ωB97M-V in C-PCM": 156.4}, {"member": "Si(OH)₃–CH₂SiH₃", "note": "Associative.", "ωB97M-V": 151.0, "PBE0-D3(BJ)": 141.4, "r²SCAN-D4": 132.7, "LC-ωPBE-D3(BJ)": 164.6, "ωB97M-V in C-PCM": 141.2}], "agreement": {"margin": 4.0, "all methods": {"on_each_member's_sign": {"agree": 2, "disagree": 0}, "on_each_pair's_order": {"agree": 1, "disagree": 0}}, "PBE0-D3(BJ) against ωB97M-V": {"on_each_member's_sign": {"agree": 2, "disagree": 0}, "on_each_pair's_order": {"agree": 1, "disagree": 0}, "mean_difference": -4.95, "mean_absolute_difference_as_percent_of_the_mean_size": 3.2, "mean_absolute_difference_in_changes_between_members_as_percent_of_their_mean_size": 92.1}, "r²SCAN-D4 against ωB97M-V": {"on_each_member's_sign": {"agree": 2, "disagree": 0}, "on_each_pair's_order": {"agree": 1, "disagree": 0}, "mean_difference": -18.3, "mean_absolute_difference_as_percent_of_the_mean_size": 11.7, "mean_absolute_difference_in_changes_between_members_as_percent_of_their_mean_size": 0.0}, "LC-ωPBE-D3(BJ) against ωB97M-V": {"on_each_member's_sign": {"agree": 2, "disagree": 0}, "on_each_pair's_order": {"agree": 1, "disagree": 0}, "mean_difference": 12.5, "mean_absolute_difference_as_percent_of_the_mean_size": 8.0, "mean_absolute_difference_in_changes_between_members_as_percent_of_their_mean_size": 21.8}, "ωB97M-V in C-PCM against ωB97M-V": {"on_each_member's_sign": {"agree": 2, "disagree": 0}, "on_each_pair's_order": {"agree": 1, "disagree": 0}, "mean_difference": -7.25, "mean_absolute_difference_as_percent_of_the_mean_size": 4.6, "mean_absolute_difference_in_changes_between_members_as_percent_of_their_mean_size": 50.5}}}, {"quantity": "the path's highest free energy above the separate reactants at 25 °C, in kJ/mol", "methods_and_checks": ["Each cluster is a free molecule, whose name gives the bond that breaks after a dash, or as atoms 1 and 2 of its SMILES, and one step's rate isn't a film's etch rate. The functionals' values are def2-TZVPD single points by PySCF 2.15.1, in SMD water unless another continuum is named, on B3LYP-D4's structures, which a learned potential proposed, and with B3LYP-D4's vibrations. Any CCSD(T) is Psi4 1.11's DLPNO, with MP2's correction to the basis limit and ωB97M-V's solvation. The separate reactants are the cluster alone, and the etchant with its waters, each at 1 mol/L but for water, which is pure. Every method's barrier is along the path whose top is the lowest found by ωB97M-V, though it may start from a minimum beside that path, and every method's highest free energy is on that same path, which needn't be the lowest by the other methods. These calculations missed their check against measurements. ωB97M-V's barriers are 13 kJ/mol (17%) off on average for molecules in water, and order 49 of 53 clearly different pairs rightly, but its differences are about as far off as the measured ones are large. Against films' etch rates it's 27 kJ/mol (30%) off for Si, Ge and their compounds, and 44 (54%) too low for metals' oxides. It orders only 24 of 35 clear pairs of films rightly, and wrongly makes nitride faster than silica in dilute HF, and Ge slower than Si in H₂O₂."], "members": [{"member": "Si(OH)₃–CH₃", "ωB97M-V": 161.1, "PBE0-D3(BJ)": 160.8, "r²SCAN-D4": 142.8, "LC-ωPBE-D3(BJ)": 172.5, "CCSD(T)": 171.0, "ωB97M-V in C-PCM": 156.4}, {"member": "Si(OH)₃–CH₂SiH₃", "ωB97M-V": 151.0, "PBE0-D3(BJ)": 141.4, "r²SCAN-D4": 132.7, "LC-ωPBE-D3(BJ)": 164.6, "ωB97M-V in C-PCM": 141.2}], "agreement": {"margin": 4.0, "all methods": {"on_each_member's_sign": {"agree": 2, "disagree": 0}, "on_each_pair's_order": {"agree": 1, "disagree": 0}}, "PBE0-D3(BJ) against ωB97M-V": {"on_each_member's_sign": {"agree": 2, "disagree": 0}, "on_each_pair's_order": {"agree": 1, "disagree": 0}, "mean_difference": -4.95, "mean_absolute_difference_as_percent_of_the_mean_size": 3.2, "mean_absolute_difference_in_changes_between_members_as_percent_of_their_mean_size": 92.1}, "r²SCAN-D4 against ωB97M-V": {"on_each_member's_sign": {"agree": 2, "disagree": 0}, "on_each_pair's_order": {"agree": 1, "disagree": 0}, "mean_difference": -18.3, "mean_absolute_difference_as_percent_of_the_mean_size": 11.7, "mean_absolute_difference_in_changes_between_members_as_percent_of_their_mean_size": 0.0}, "LC-ωPBE-D3(BJ) against ωB97M-V": {"on_each_member's_sign": {"agree": 2, "disagree": 0}, "on_each_pair's_order": {"agree": 1, "disagree": 0}, "mean_difference": 12.5, "mean_absolute_difference_as_percent_of_the_mean_size": 8.0, "mean_absolute_difference_in_changes_between_members_as_percent_of_their_mean_size": 21.8}, "ωB97M-V in C-PCM against ωB97M-V": {"on_each_member's_sign": {"agree": 2, "disagree": 0}, "on_each_pair's_order": {"agree": 1, "disagree": 0}, "mean_difference": -7.25, "mean_absolute_difference_as_percent_of_the_mean_size": 4.6, "mean_absolute_difference_in_changes_between_members_as_percent_of_their_mean_size": 50.5}}}]}